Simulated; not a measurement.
{"what": "One Xe atom of 50 eV hits Si(100)-(2×1), with one Cl on each dimer atom, along the normal, as an ion from a plasma would", "aimed_at": "a point 0.1 Å from the highest Si atom", "series": "Other records change one of the energy, the projectile, the angle, the aim and the surface.", "method": "Born–Oppenheimer dynamics on r²SCAN forces from plane-wave PAW DFT in VASP, at a cutoff of 400 eV, with the PAW files Si_GW, H_GW, Cl_h and Xe_GW, the Γ point, Gaussian smearing of 0.08 eV and no dipole correction. Our script moved the atoms by velocity Verlet, with a varying time step. The slab was relaxed in r²SCAN, to forces of 0.03 eV/Å, and starts at rest, with no thermal or zero-point motion. The Xe arrives as a neutral atom with 50 eV far from the surface, and stands for an ion that has been neutralised on its way in. The atoms at the slab's back are on weak springs, with friction and a mass of at least 16 daltons, so that they take up the shock as a deep solid would. Atoms over 6.1 Å to the side of the first contact have a weaker friction, which takes up what would have spread sideways, unless the projectile has touched them or they're off their sites. Spin-polarised states are tried as atoms come loose. They're also tried every 70 steps while a bond is broken. From 243 fs on, up to 32 more trials come every four steps while a recoil of B, C, N, O, S, Se, Mo or W that has been torn from its bonds has no moment, or has come back with a high spin (when a lower one is tried), and up to 20 of them every ten steps while a bond is broken and there's no spin. A torn recoil counts as loose. If a trial's state is lower, and the atom or group that gains the moment is loose, that gets the difference back as motion, having been pulled back by too high a state. Otherwise the difference is lost. Whatever comes clear of the slab is taken out of the cell, and its energy is corrected for the rest of its way by calculating it and the slab apart. The run ends 60 fs after the last atom had 1 eV or was on its way out, or at a limit of time or steps. It goes on for up to 510 fs after the hardest collision while a halogen, or a projectile heavier than He, is driven in and most of the energy is potential, since it may then rebound. This one reached its limit at 702 fs, and was continued while something was on its way out, for up to half as long again. If a bond has changed, an atom other than H is over 2 Å from its place, or the slab has gained or lost an atom, it's then relaxed with its back held, which is a sudden quench. Any fall to another spin state that VASP made by itself, between trials, counts in the total's error.", "surface": "The slab was cut from the bulk crystal, with 7 atomic layers and an H-capped back. The lowest 2 layers and their H are held. For this impact it was repeated sideways, to 2 times the area and thickened by 2.7 Å of its crystal. The cell is Si₁₄₄Cl₁₆H₃₂, over 236 Å², and 13.6 Å thick. Here only 64 atoms count as its back, and the rest are free.", "known_errors": "This is one trajectory, and no yield or mean. The first collision changes smoothly with the aim and the energy, but what leaves and what damage stays can change wholly with a shift of a few tenths of an Å, as a real surface's vibrations would bring. The surface is undamaged, where one under a plasma is soon disordered. The electrons stay in their ground state, so an ion's neutralisation energy and any heating of the electrons are left out. Along the part of its path that lies no more than 1 Å outside the slab, Lindhard and Scharff's formula puts the projectile's loss to them at 1.8 eV (4% of its energy), which is only a rough guide for so slow an atom. The usual cells' sizes and frictions were tested with the learned potential NEP89 and a ZBL repulsion, on 780 impacts of Ar at 25 to 75 eV on 13 surfaces, against cells of about 800 to 1,500 atoms, which for the amorphous ones were wider but no deeper. The projectile's fate was the same in 97%, and the energy that it kept differed by a mean 0.4% of the impact's. Where either cell lost an atom off its top, both lost as many in about 70%. The counts of broken bonds differed by 28% of their mean. This sort of impact hasn't been checked against measurements.", "doubts": ["Some of these results are doubtful; see the notes after them."], "depths": "Depths count down from the host's top, which is the highest atom of its own elements in the slab at rest, outside any loose molecule, and are negative above that. Bonds are judged by distance.", "first_atoms_near_the_line_of_flight_in_r²SCAN": [{"atom": "Cl", "depth_Å": -1.93, "off_the_line_by_Å": 0.75, "bonded_to": "1 Si", "its_shortest_bond_Å": 2.06, "Bader_charge_e": -0.73}, {"atom": "Si", "depth_Å": 0.0, "off_the_line_by_Å": 0.1, "bonded_to": "3 Si and 1 Cl", "its_shortest_bond_Å": 2.06, "Bader_charge_e": 0.68}, {"atom": "Si", "depth_Å": 1.21, "off_the_line_by_Å": 1.95, "bonded_to": "4 Si", "its_shortest_bond_Å": 2.35}, {"atom": "Si", "depth_Å": 4.02, "off_the_line_by_Å": 1.18, "bonded_to": "4 Si", "its_shortest_bond_Å": 2.33}], "outcome_in_r²SCAN": "The Xe is reflected, and keeps 1.45 eV (2.9% of its energy). Nothing else leaves within 828 fs. Once relaxed, atoms of the slab that have moved by over 1 Å: 7 Si and 1 Cl (the deepest began 5.3 Å beneath the host's top), of which 2 took a like atom's place. The furthest move is 9.16 Å. Bonds between its remaining atoms that are broken: 9 Si–Si and 1 Si–Cl. New ones: 8 Si–Si and 2 Si–Cl (2.11 to 2.52 Å).", "the_trajectory_in_r²SCAN": {"fs": 828, "steps": 325, "the_projectile's_greatest_depth_Å": 1.76, "its_closest_approaches_Å": {"Cl": 1.9, "Si": 2.4}, "falls_to_a_lower_electronic_state": ["0.02 eV at 98 fs", "0.02 eV at 276 fs", "0.07 eV at 612 fs", "0.06 eV at 735 fs"], "what_came_clear": [{"what": "Xe", "through": "the top", "clear_after_fs": 828, "kinetic_energy_far_away_eV": 1.45, "degrees_from_the_normal": 11, "turned_by_degrees": 169, "cost_of_the_rest_of_its_way_when_taken_out_eV": 0.02}], "greatest_kinetic_energy_of_one_of_the_slab's_atoms_eV": {"Si": {"in_the_trajectory": 8.95, "from_a_head-on_collision_of_two_free_atoms": 29.03}, "Cl": {"in_the_trajectory": 23.48, "from_a_head-on_collision_of_two_free_atoms": 33.48}}, "where_the_energy_is_at_the_end_eV": {"the_motion_of_all_that_left": 1.45, "the_motion_of_all_that_stayed": 7.31, "potential_energy": 14.65, "taken_up_by_friction": 26.21, "lost_in_changes_of_electronic_state": 0.16, "lost_by_the_total's_error": 0.23}, "some_steps": {"columns": ["fs", "the projectile's depth, Å", "its kinetic energy, eV", "its nearest atom, Å", "the slab's kinetic energy, eV", "the potential energy, eV"], "rows": [[1.3, -5.88, 50.02, "Cl 4.02", 0.0, -0.02], [8.9, -5.23, 49.94, "Cl 3.38", 0.0, 0.05], [16.5, -4.58, 49.17, "Cl 2.76", 0.01, 0.8], [24.2, -3.93, 44.92, "Cl 2.20", 0.41, 4.64], [32.7, -3.29, 32.43, "Cl 1.90", 6.17, 11.4], [43.6, -2.63, 21.84, "Cl 2.36", 22.53, 5.54], [55.3, -2.01, 19.2, "Si 2.80", 25.97, 4.74], [182.7, 1.62, 0.71, "Si 2.73", 9.69, 33.94], [365.7, 0.29, 3.02, "Cl 2.93", 9.12, 23.22], [560.7, -2.39, 1.11, "Cl 2.96", 9.51, 19.43], [812.7, -5.81, 1.47, "Cl 4.27", 7.51, 14.7]]}}, "the_hardest_collision": {"about": "The step with the greatest force on the projectile, before anything had left. Its potential energy counts from the slab at rest and the projectile far away, and is a single point in each method on r²SCAN's structures. ", "fs": 32.7, "depth_Å": -3.29, "nearest_atom": "Cl", "distance_Å": 1.9, "r²SCAN_force_eV_per_Å": 27.9, "the_projectile's_kinetic_energy_eV": 32.43, "potential_energy_eV": {"r²SCAN": 11.4, "r²SCAN+rVV10": 11.2, "PBEsol": 10.53, "RPBE": 11.53, "HSE06": 11.47}, "the_methods'_spread": "1.00 eV, which is 2% of the impact's energy"}, "afterwards": {"about": "The slab was relaxed in r²SCAN to forces of 0.04 eV/Å, which can leave a few tenths of an eV of strain. The lasting energy is that of this slab, and of each atom or group that was taken out, relaxed and at rest, over the untouched slab's and the free projectile's. The other methods' are single points on r²SCAN's structures. One k-point couples the damage to its periodic images, so each method's value includes +0.64 eV, by which a shifted 2×2 mesh changes r²SCAN's on the same structures.", "lasting_energy_eV (negative is downhill)": {"r²SCAN": 7.98, "r²SCAN+rVV10": 7.88, "PBEsol": 6.76, "RPBE": 7.6}, "methods_on_its_sign": "they agree", "starting_places_with_no_like_atom_within_1_Å": "5 Si and 1 Cl", "the_furthest_moves_of_over_1_Å": ["Cl from -0.59 0.46 1.93 to -4.67 4.53 -5.18", "Si from -0.09 -0.03 0.00 to -0.51 -2.52 -2.74", "Si from -0.59 -2.25 -2.69 to 0.24 -0.49 -0.24", "Si from 0.83 1.76 -1.21 to 1.69 1.90 -2.20", "Si from 3.48 -3.61 -3.84 to 4.16 -4.30 -3.23", "Si from 2.12 0.47 -2.69 to 1.67 -0.37 -2.10", "Si from 4.81 -4.94 -5.29 to 4.06 -4.21 -5.53", "Si from -4.67 4.54 -4.02 to -5.04 4.93 -3.14"]}, "starting_structure": {"about": "36 atoms at and beneath the first contact, relaxed in r²SCAN. All places are in Cartesian Å, with x and y from the aim, and z from the host's top. The line of flight crosses x = y = 0 at z = 0.00.", "cell": [[10.872, 10.872, 0.0], [-10.872, 10.872, 0.0], [0.0, 0.0, 27.6]], "r²SCAN_gap_on_these_k-points_eV": 1.22, "atoms": ["Cl 2.11 -2.23 1.94", "Cl -3.33 3.20 1.94", "Cl 4.82 0.48 1.94", "Cl -0.61 -4.95 1.94", "Cl -0.59 0.46 1.93", "Cl 2.13 3.18 1.93", "Cl -3.31 -2.25 1.93", "Si 1.62 -1.74 0.00", "Si 4.33 0.97 0.00", "Si -1.10 -4.46 0.00", "Si -3.82 3.69 0.00", "Si -0.09 -0.03 0.00", "Si 2.62 2.68 0.00", "Si -2.81 -2.75 0.00", "Si 3.41 -0.82 -1.21", "Si 0.69 -3.54 -1.21", "Si -2.02 4.61 -1.21", "Si -4.74 1.90 -1.21", "Si 0.83 1.76 -1.21", "Si -1.89 -0.96 -1.21", "Si 3.55 4.48 -1.21", "Si -4.61 -3.67 -1.21", "Si -0.60 3.19 -2.45", "Si -3.32 0.47 -2.45", "Si 4.84 -2.25 -2.45", "Si 2.12 -4.96 -2.45", "Si 2.12 0.47 -2.69", "Si -0.59 -2.25 -2.69", "Si -1.96 1.83 -3.84", "Si 0.76 4.54 -3.84", "Si -4.67 -0.89 -3.84", "Si 0.77 -0.89 -4.02", "Si 3.48 1.82 -4.02", "Si -1.95 -3.61 -4.02", "Si -0.62 0.49 -5.29", "Si 2.15 -2.28 -5.29"]}, "notes_on_the_results": {"doubts": ["The run reached its limit of time at 702 fs, and was stopped at 828, so more might yet have happened."]}, "run_times": ["r²SCAN relaxation in VASP (192 atoms): 1,309 s on 32 vCPUs (AMD EPYC).", "single points of a free atom or molecule in VASP, in several spin states (r²SCAN) (1 atoms): 139 s on 16 vCPUs (AMD EPYC).", "a leg of a r²SCAN trajectory in VASP, 10 runs (193 atoms): 2,337 to 7,853 s each on 32 vCPUs (AMD EPYC, Intel Xeon).", "single points in VASP (r²SCAN, r²SCAN+rVV10, PBEsol, RPBE), 3 runs (192 to 193 atoms): 635 to 859 s each on 32 vCPUs (AMD EPYC).", "single points of a free atom or molecule in VASP, in several spin states (r²SCAN, r²SCAN+rVV10, PBEsol, RPBE) (1 atoms): 111 s on 16 vCPUs (AMD EPYC).", "r²SCAN relaxation in VASP, after an impact (192 atoms): 5,316 s on 32 vCPUs (AMD EPYC).", "single point in VASP (r²SCAN), 2 runs (192 atoms): 911 to 2,086 s each on 32 vCPUs (AMD EPYC, Intel Xeon).", "r²SCAN single point in VASP, with Bader's charges by critic2 (192 atoms): 836 s on 32 vCPUs (Intel Xeon).", "single points in VASP (r²SCAN, HSE06), 2 runs (192 to 193 atoms): 1,862 to 2,883 s each on 32 vCPUs (AMD EPYC, Intel Xeon).", "single points of a free atom or molecule in VASP, in several spin states (r²SCAN, HSE06) (1 atoms): 59 s on 16 vCPUs (Intel Xeon)."]}